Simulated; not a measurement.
{"formula": "Ba2GdGaS5", "space_group": "P-1", "property": "effective masses", "method": {"name": "r²SCAN+rVV10 without spin–orbit coupling or phonons, as the bare bands' conductivity masses, averaged over each edge's carriers at 300 K", "program": "The DFT code and BoltzTraP2 26.3.1", "known_error": "We have no test on magnets, whose masses depend strongly on the functional."}, "notes": ["A carrier's mass is the harmonic mean over directions.", "The distance to the next band is the least at one k-point, among the states within 0.1 eV of the edge.", "Spin–orbit coupling on its heavy atoms can change the masses markedly.", "The moments are held in their order, which a real crystal may have lost at 300 K. Another order, even of nearly the same energy, can halve or double a heavy mass.", "Coordinates of k are in the reciprocal axes of the conventional cell.", "The remaining notes are on the crystal's structure and ground state.", "The gap in r²SCAN+rVV10 is typically 20 to 30% too narrow, by our tests.", "r²SCAN+rVV10 can choose the wrong magnetic order, or give one to a crystal that really has none."], "values": {"electron_mass_mₑ": 0.64, "electron_masses_by_direction_mₑ": {"at 2° from b": 0.41, "at 10° from the normal to the bc plane": 0.66, "at 9° from the normal to the ab plane": 1.3}, "electron_density_of_states_mass_mₑ": 0.69, "effective_density_of_conduction_states_at_300_K_per_cm3": 1.4e+19, "conduction_bottom_at": "zone-boundary point k = (0.5, 0, −0.5)", "distance_to_the_next_conduction_band_of_its_spin_eV": 0.56, "hole_mass_mₑ": 1.0, "hole_masses_by_direction_mₑ": {"at 5° from the normal to the ab plane": 0.45, "at 19° from the normal to the ac plane": 2.8, "at 8° from a": 3.1}, "hole_density_of_states_mass_mₑ": 1.4, "effective_density_of_valence_states_at_300_K_per_cm3": 4.2e+19, "valence_top_at": "Γ", "distance_to_the_next_valence_band_of_its_spin_eV": 0.1}, "structure": {"cell": {"a": 7.049, "b": 8.428, "c": 9.091, "alpha": 103.73, "beta": 103.11, "gamma": 107.6}, "sites": [["Ba", "2i", 0.1311, 0.4757, 0.2898], ["Ba", "2i", 0.1671, 0.9921, 0.2976], ["Gd", "2i", 0.4961, 0.23, 0.9972], ["Ga", "2i", 0.304, 0.3707, 0.6871], ["S", "2i", -0.0059, 0.242, 0.4945], ["S", "2i", 0.2068, 0.911, 0.9468], ["S", "2i", 0.2122, 0.4066, 0.9217], ["S", "2i", 0.4809, 0.6459, 0.6876], ["S", "2i", 0.4879, 0.1903, 0.6843]], "relaxed_in": "r²SCAN+rVV10", "starting_structure": "a guess, made by putting other elements into another crystal's structure, and relaxing or resizing it with learned potentials"}, "ground_state": {"method": "r²SCAN+rVV10", "program": "dft", "energy_above_hull_meV_per_atom": 0, "magnetic_order": "antiferromagnetic"}, "run_times": {"this_property": ["r²SCAN+rVV10 single point with band energies, 5 runs (18 atoms, 96 k-points, spin-polarised): from 36 s (bands at 62 k-points) to 4.3 min (bands at 320 k-points) on 16 vCPUs, summing to 8.8 min.", "BoltzTraP2, band interpolation and Boltzmann transport (18 atoms, 12 bands, 594 irreducible k-points): 10 s on 4 vCPUs (AMD EPYC).", "Together these used 2.4 vCPU-hours."]}}